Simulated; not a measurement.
{"formula": "Nb2Se9", "space_group": "C2/c", "property": "effective masses", "method": {"name": "r²SCAN+rVV10 without spin–orbit coupling or phonons, as the bare bands' conductivity masses, averaged over each edge's carriers at 300 K", "program": "The DFT code and BoltzTraP2 26.3.1"}, "notes": ["A carrier's mass is the harmonic mean over directions.", "The distance to the next band is the least at one k-point, among the states within 0.1 eV of the edge.", "Coordinates of k are in the reciprocal axes of the conventional cell."], "caution": "Some of these results are doubtful; see the notes after them.", "values": {"electron_mass_mₑ": 0.92, "electron_masses_by_direction_mₑ": {"at 10° from c": 0.42, "along b": 2.2, "at 10° from the normal to the bc plane": 2.3}, "electron_density_of_states_mass_mₑ": 1.9, "effective_density_of_conduction_states_at_300_K_per_cm3": 6.7e+19, "conduction_bottom_at": "near k = (0.16, 1, −0.39)", "distance_to_the_next_conduction_band_eV": 0.0, "hole_mass_mₑ": 3.8, "hole_masses_by_direction_mₑ": {"at 11° from the normal to the bc plane": 2.0, "at 11° from c": 6.1, "along b": 7.2}, "hole_density_of_states_mass_mₑ": 4.7, "effective_density_of_valence_states_at_300_K_per_cm3": 2.6e+20, "valence_top_at": "zone-boundary point k = (0, 1, 0)", "distance_to_the_next_valence_band_eV": 0.0}, "structure": {"cell": {"a": 10.929, "b": 12.786, "c": 8.191, "beta": 94.77}, "sites": [["Nb", "8f", 0.1312, 0.2316, 0.4139], ["Se", "4e", 0, 0.0813, 0.25], ["Se", "8f", 0.0591, 0.1474, 0.9588], ["Se", "8f", 0.1042, 0.3062, 0.1011], ["Se", "8f", 0.1621, 0.3488, 0.6791], ["Se", "8f", 0.2343, 0.4187, 0.4439]], "relaxed_in": "r²SCAN+rVV10", "starting_structure": "a guess, made by putting other elements into another crystal's structure, and relaxing or resizing it with learned potentials"}, "ground_state": {"method": "r²SCAN+rVV10", "program": "dft", "energy_above_hull_meV_per_atom": 0, "magnetic_order": "none"}, "notes_on_the_results": {"notes": ["The gap of these bands, 0.82 eV, is well under HSE06's with spin–orbit coupling, 1.39, so their edges may be other states than the real ones, or have other shapes.", "The remaining notes are on the crystal's structure and ground state.", "At its size, the gap in r²SCAN+rVV10 is typically 20 to 40% too narrow, by our tests, and can be under half the real one."], "on_the_method": {"known_error": "We have no test on bands as narrow as its holes', whose masses depend strongly on the functional, and whose real carriers often hop as small polarons."}}, "run_times": {"this_property": ["r²SCAN+rVV10 single point with band energies, 7 runs (22 atoms, 48 k-points): from 12 s (bands at 1 k-point) to 85 s (bands at 320 k-points) on 16 vCPUs (AMD EPYC), summing to 5.6 min.", "BoltzTraP2, band interpolation and Boltzmann transport (22 atoms, 4 bands, 635 irreducible k-points): 12 s on 4 vCPUs (Intel Xeon).", "Together these used 90 vCPU-minutes."]}}